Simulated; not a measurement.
{"property": "local vibrational modes of a defect", "host": "polar orthorhombic HfO₂", "formula": "HfO2", "defect": "Al on a site of Hf paired with N on a site of O", "symbol": "Al_Hf–N_O", "charge": "+1", "space_group_of_the_host": "Pca2_1", "series": ["Local modes of N on a site of O paired with another defect, in polar orthorhombic HfO₂", "Local modes of Al_Hf–N_O in polar orthorhombic HfO₂, by charge", "Local modes of Al_Hf–N_O(+1) across hosts"], "method": "Every value is calculated by DFT, and not measured, in the plane-wave PAW program VASP 6.6.1, and is in the meta-GGA r²SCAN unless it's under another method's name. The cell has 96 sites, on the lattice of r²SCAN in our DFT code, with one mean-value k-point, a cutoff of 500 eV and the PAW files Al, Hf_sv_GW, N_GW_new and O_GW_new. Its charge has a uniform background, and its forces no correction for that. Each run began with a rough one in PBEsol, from neutral atoms, whose mismatch in charge can set off a BRMIX warning there. The form and spin that it starts from were the lowest at this charge in HSE06, in a search of many sites, shapes and spins in our DFT code, on an earlier build, in which this charge is stable for some Fermi levels. That leaves out states whose carrier spreads into the host's bands. Such a search misses a lower form in about 4% of cases. r²SCAN relaxed that start, and moved each light atom (N#2 and Al#1) by ±0.02 Å along three axes. The other force constants began as the perfect supercell's in r²SCAN, with guessed springs for new bonds. Those that a local mode needs were then calculated, by further moves along it, until at least 95% of it lay along calculated moves. That analysis is by our own code. To compare methods, the screened hybrid HSE06 and the GGAs PBEsol and RPBE were each set to relax the defect in that cell, and to move it there along the highest of those modes, up to three (only the highest of a degenerate set), allowing for a small change in their shape. All keep that one lattice. Each method's own would change its values. There is no dispersion term, spin–orbit coupling, temperature or zero-point expansion of the lattice.", "lab_check": "For modes of heavier atoms, r²SCAN passed a check against 45 measured lines in semiconductors, with none in an oxide. It found no mode for one. Its harmonic values of the rest were 2.0% off on average and 9% at worst, and its changes between defects in one host were 8% off, with the right sign in 269 of the 270 that were over 3%. HSE06 was about 2% off, and PBEsol and RPBE 3 to 4% too low. Over both H and heavier atoms, 45 isotope shifts were 4.6% off. Most of the measured lines were read in abstracts, reviews and tables, and no mode in a gap of the host's bands was among them.", "known_error": "In 95 defects in oxides, nitrides and other crystals with wide gaps, a cell of about twice this size changed local modes by 0.5% on average and 2.6% at most, but for one that relaxed otherwise. A 2×2×2 k-mesh changed those of about 120 defects by 0.2% on average and 3% at most. Harder PAW files at 950 eV changed 115 defects' modes by 0.5% on average and 7% at most. Moving every atom changed three defects' by at most 0.2%. A mode near a band's edge can count as local in one cell and not in another, and one can be missed if it's weakly localised, above all in a gap, or if it lies mostly on a displaced neighbour. Under 1,000 cm⁻¹ HSE06's values, which come from its forces, are now and then rough. ", "definitions": "A local mode here lies outside the perfect crystal's phonon bands (over 1% above their top, or in a gap and 2.5% clear of them), and has at least 30% of its kinetic energy on the light atoms and their neighbours. The defect's other atoms may have modes of their own, which are given apart, and only where they were calculated and lie over 2% above the bands. The point group is that of the atoms within about 3 Å of the defect, to 0.05 Å. Modes that it makes degenerate are given as one, at their mean, since the cell's shape and its k-points can split them, and can lower the point group too. Wavenumbers are harmonic unless they're called anharmonic, and are for each element's commonest isotope. Whether a mode shows in infrared absorption or Raman scattering isn't calculated. A light atom's force constants and own wavenumbers are with every other atom held, along its three principal axes, and aren't lines of a spectrum. Its quartiles are those of the wavenumbers among which its kinetic energy along that axis is shared once all atoms move. Inside the host's bands these are rough, since they rest mostly on the perfect crystal's force constants, and are no sharp lines. A small v is a vacancy.", "structure_in_r²SCAN": {"shape": "One Al lies 0.47 Å from a 7-fold site of Hf, with 5 O at 1.81 to 2.35 Å and 1 N at 1.92 Å. One N lies between the sites, with 1 O at 1.43 Å, 1 Al at 1.92 Å and 1 Hf at 2.34 Å. A 3-fold site of O is empty, 2.45 Å from the Al and 1.07 Å from the N. Those two atoms are 1.92 Å apart.", "point_group": "C1", "atoms_Å": {"Al#1": "0.000 0.000 0.000", "N#2": "-0.030 1.520 -1.180", "O#3": "1.396 1.474 -1.182", "O#4": "-1.431 -0.721 0.843", "O#5": "1.139 -1.108 0.954", "O#6": "0.428 1.212 1.436", "O#7": "0.871 -1.006 -1.515", "Hf#8": "-0.381 2.977 -2.974"}, "largest_force_left_eV/Å": 0.009}, "electrons_in_r²SCAN": {"net_spin_μB": 1, "moments_in_the_atoms'_spheres_μB": {"N#2": 0.62, "O#3": 0.07}, "least_gap_within_one_spin_at_the_k_point_eV": 2.44, "energies_of_other_net_spins_above_it_unrelaxed_eV": {"3 μB": 4.59}}, "top_of_the_host's_phonon_bands_in_r²SCAN": "786 cm⁻¹, from the force constants of a perfect cell of 144 sites. Those lack the long-range field of the longest longitudinal optical waves, which may lie higher, or in a gap. Without that field a gap among the optical bands can also close, and a mode in it then isn't listed.", "local_modes": [{"r²SCAN_wavenumber_cm⁻¹": 919, "degeneracy": 1, "lies": "17% above the host's phonon bands", "motion": "It mainly stretches O#3–N#2.", "shares_of_its_kinetic_energy": {"O#3": 0.5, "N#2": 0.49}, "moves_for_a_longest_of_1": {"N#2": "-1.00 0.04 0.00", "O#3": "0.94 0.11 0.02"}, "changes_of_bonds_with_those_moves": {"N#2–O#3": 1.94, "N#2–Hf#8": -0.18}, "isotopes_in_r²SCAN": [{"change": "¹⁵N in place of ¹⁴N at N#2", "wavenumber_cm⁻¹": 904, "shift_cm⁻¹": -14.9}, {"change": "¹⁸O in place of ¹⁶O at O#3", "wavenumber_cm⁻¹": 894, "shift_cm⁻¹": -25.7}], "by_method_cm⁻¹": {"r²SCAN": 919, "HSE06": 1002, "PBEsol": 940, "RPBE": 905}, "methods'_range_as_%_of_their_mean": 10.2}], "light_atoms_in_r²SCAN": [{"atom": "N#2", "neighbours_Å": {"O#3": 1.427, "Al#1": 1.924, "Hf#8": 2.338}, "principal_axes": [{"axis": "-1.00 0.07 -0.02", "force_constant_eV/Å²": 23.7, "own_wavenumber_cm⁻¹": 678, "quartiles_cm⁻¹": [260, 680, 920]}, {"axis": "-0.06 -0.76 0.65", "force_constant_eV/Å²": 19.1, "own_wavenumber_cm⁻¹": 608, "quartiles_cm⁻¹": [450, 660, 700]}, {"axis": "0.03 0.65 0.76", "force_constant_eV/Å²": 7.94, "own_wavenumber_cm⁻¹": 393, "quartiles_cm⁻¹": [310, 400, 460]}]}, {"atom": "Al#1", "neighbours_Å": {"O#4": 1.811, "O#5": 1.854, "N#2": 1.924, "O#6": 1.927, "O#7": 2.016}, "principal_axes": [{"axis": "-0.09 -0.76 0.65", "force_constant_eV/Å²": 28.2, "own_wavenumber_cm⁻¹": 533, "quartiles_cm⁻¹": [350, 430, 720]}, {"axis": "-0.99 0.11 -0.01", "force_constant_eV/Å²": 17.4, "own_wavenumber_cm⁻¹": 419, "quartiles_cm⁻¹": [260, 350, 510]}, {"axis": "0.07 0.65 0.76", "force_constant_eV/Å²": 9.1, "own_wavenumber_cm⁻¹": 303, "quartiles_cm⁻¹": [230, 280, 310]}]}], "bonds_by_method_Å": {"N#2–O#3": {"r²SCAN": 1.427, "HSE06": 1.401, "PBEsol": 1.41, "RPBE": 1.43}, "mean from Al#1 to O#4 and O#5": {"r²SCAN": 1.832, "HSE06": 1.83, "PBEsol": 1.848, "RPBE": 1.847}}, "host_crystal": {"primitive_cell_Å": ["0.0000 5.0301 0.0000", "0.0000 0.0000 5.0588", "5.2461 0.0000 0.0000"], "supercell_matrices": {"96 sites": [[0, 0, 2], [1, 2, 0], [-2, 0, 1]]}}, "run_times": ["r²SCAN relaxation, force constants and local modes, in VASP, in the small cell (96 atoms): 5,286 s on 32 vCPUs (AMD EPYC).", "HSE06 relaxation and displacements, in VASP, in the small cell (96 atoms): 7,534 s on 32 vCPUs (Intel Xeon).", "PBEsol relaxation and displacements, in VASP, in the small cell (96 atoms): 1,623 s on 32 vCPUs (AMD EPYC).", "RPBE relaxation and displacements, in VASP, in the small cell (96 atoms): 1,134 s on 32 vCPUs (Intel Xeon).", "r²SCAN single point at another spin, in VASP, in the small cell (96 atoms): 184 s on 32 vCPUs (Intel Xeon)."]}